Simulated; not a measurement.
{"title": "Diffusion of He through β-Ta, as an interstitial", "series": ["He in elemental metals, between the sites", "Light impurities in β-Ta, between the sites"], "method": "Plane-wave PAW DFT in VASP 6.6.1, in a neutral periodic cell of the ideal crystal, of fixed size, with no spin–orbit coupling. The supercells have no spin, though PBEsol tested the guest's main structures for a moment. The learned potentials PET-MAD-S 1.6 and PET-OMAD-S 1.0 proposed structures and shaped the optimiser's steps, and give none of the values. r²SCAN relaxed them with quicker settings: a coarse 2×2×2 k-mesh, a smearing of 0.2 eV, a cutoff of 400 eV, and softer PAW datasets, some with fewer semicore shells. Those also gave the guest's force constants, by central differences with the host held still. Its final energies are single points at 500 eV, with the recommended or harder datasets, on a 4×4×4 mesh in the coarse mesh's density (Harris's energy), extrapolated from a smearing of 0.1 eV to none. For those each structure was given any symmetry that it had within 0.1 Å, and stretched to those datasets' lattice, which was relaxed at 800 eV. r²SCAN+rVV10, PBEsol and RPBE gave single points at those structures on the coarse mesh, stretched to each one's own lattice (for r²SCAN+rVV10 only to first order, by the pressure), and take r²SCAN's correction for the mesh and its force constants. Each relaxed its own gases and elements.", "search": "Between them the potentials found 34 forms and tried 199 paths. r²SCAN's runs on those that could matter numbered 53 for single points, 8 for relaxations and 8 for searches for saddles. Each new saddle that converged was followed down to its ends. Twenty random cases were searched again, harder and from another seed but with the same potentials. They gave no path that was over 0.02 eV (1%) lower. The guest may push out a host atom that stays near, but the crystal has no other defect. In a real film, grain boundaries are often much faster than the lattice.", "definitions": "A migration barrier is the highest saddle of the lowest path found on which the guest can travel without end in those directions, over its lowest form. Directions are on the conventional cell's three axes. The diffusivity is a lone interstitial's, from harmonic transition-state theory for each hop found, summed over the crystal's network of them. It counts only the guest's own vibrations, and leaves out the host's, tunnelling, recrossing, expansion, melting and changes of phase. The theory fails where a barrier is under a few kT, and an error of 0.1 eV is 0.75 decades at 400 °C. The activation energy and D₀ are those of the tangent to ln D against 1/kT. The permeability is the interstitials' steady flux times a film's thickness, with 1 bar of each named gas on one side and no guest on the other. It assumes a dilute solution, surfaces in equilibrium with the gases, and that no compound of the guest forms, so under a reactive gas it's only a coefficient, to be scaled down to the guest's real activity. A relaxation volume is the defect's swelling of the crystal at a fixed shape: the rise in the cell's pressure times its volume, over the bulk modulus for an even scaling of the perfect crystal. A free crystal's can differ much where the crystal is anisotropic or its atoms shift under pressure, and a small one even in sign. The strain energy is roughly what the even swelling would release, and hasn't been taken off.", "known_errors": "We found no sound measurement for this sort of guest and host, so these values are unchecked. In tests, a still finer mesh moved barriers by up to 0.04 eV (3%) in eight cases, harder datasets at 600 eV by up to 0.01 eV (1%) in six, and a self-consistent density by as much in five. The fine mesh's own correction can be 0.2 eV (about 10%), so the path that the coarse one chose may not be quite the lowest. The cell's size wasn't tested. Relaxation volumes come from the coarse mesh, and were up to 12% off for five interstitials, and probably about 20% for copper's vacancy, though one doubtful test gave 50%. A hop that seemed to lie well under the highest had only one single point, which can miss its top.", "host": {"name": "β-Ta", "structure": "σ type (the β phase)", "space_group": "P4_2/mnm (136)", "r²SCAN lattice constants, Å": [10.221, 10.221, 5.308], "r²SCAN bulk modulus, under a uniform stretch with no relaxation, GPa": 206, "supercell": "120 sites, about 14 Å or more from their images"}, "traps": "In r²SCAN, a vacancy binds this guest by 1.47 eV. Such traps lower the effective diffusivity, but not the steady permeation by interstitials.", "values": {"migration barrier along [0 0 1], eV": {"static": {"r²SCAN": 0.5, "r²SCAN+rVV10": 0.5, "PBEsol": 0.51, "RPBE": 0.49}, "with zero-point energies": {"r²SCAN": 0.47, "r²SCAN+rVV10": 0.47, "PBEsol": 0.49, "RPBE": 0.47}}, "migration barrier in all three dimensions, eV": {"static": {"r²SCAN": 0.51, "r²SCAN+rVV10": 0.52, "PBEsol": 0.54, "RPBE": 0.51}, "with zero-point energies": {"r²SCAN": 0.52, "r²SCAN+rVV10": 0.53, "PBEsol": 0.56, "RPBE": 0.53}}, "agreement": "r²SCAN, r²SCAN+rVV10, PBEsol and RPBE put the lowest static barrier from 0.49 to 0.51 eV, a spread of 4% of r²SCAN's value.", "diffusivity in the fastest direction": {"direction, in r²SCAN at 400 °C": "All lie within 0.2 decades.", "log₁₀ D, with D in m²/s": {"100 °C": {"r²SCAN": -12.8, "r²SCAN+rVV10": -12.8, "PBEsol": -12.8, "RPBE": -12.6}, "400 °C": {"r²SCAN": -9.9, "r²SCAN+rVV10": -9.9, "PBEsol": -10.0, "RPBE": -9.8}, "800 °C": {"r²SCAN": -8.6, "r²SCAN+rVV10": -8.6, "PBEsol": -8.6, "RPBE": -8.5}}, "activation energy at 400 °C, eV": {"r²SCAN": 0.49, "r²SCAN+rVV10": 0.49, "PBEsol": 0.46, "RPBE": 0.49}, "log₁₀ D₀ at 400 °C, with D₀ in m²/s": {"r²SCAN": -6.2, "r²SCAN+rVV10": -6.2, "PBEsol": -6.5, "RPBE": -6.2}}, "diffusivity in the slowest direction": {"direction, in r²SCAN at 400 °C": "All lie within 0.2 decades.", "log₁₀ D, with D in m²/s": {"100 °C": {"r²SCAN": -12.9, "r²SCAN+rVV10": -13.0, "PBEsol": -13.2, "RPBE": -12.9}, "400 °C": {"r²SCAN": -10.0, "r²SCAN+rVV10": -10.0, "PBEsol": -10.0, "RPBE": -9.9}, "800 °C": {"r²SCAN": -8.7, "r²SCAN+rVV10": -8.7, "PBEsol": -8.7, "RPBE": -8.7}}, "activation energy at 400 °C, eV": {"r²SCAN": 0.46, "r²SCAN+rVV10": 0.46, "PBEsol": 0.52, "RPBE": 0.45}, "log₁₀ D₀ at 400 °C, with D₀ in m²/s": {"r²SCAN": -6.5, "r²SCAN+rVV10": -6.5, "PBEsol": -6.1, "RPBE": -6.5}}, "log₁₀ of the permeability in the fastest direction, in atoms m⁻¹ s⁻¹": {"under He": {"100 °C": {"r²SCAN": -33.6, "r²SCAN+rVV10": -33.4, "PBEsol": -31.8, "RPBE": -36.1}, "400 °C": {"r²SCAN": -11.5, "r²SCAN+rVV10": -11.4, "PBEsol": -10.5, "RPBE": -12.9}, "800 °C": {"r²SCAN": -1.2, "r²SCAN+rVV10": -1.2, "PBEsol": -0.6, "RPBE": -2.1}}}}, "the lowest form, in r²SCAN": {"form": "The guest lies 1.79 Å from the nearest site, which is one of Ta.", "guest's nearest atoms' distances, Å": {"Ta": [1.97, 1.97, 2.16, 2.29]}, "guest's Bader charge, e": -0.2, "guest's Bader volume, Å³": 4.2, "quanta of the guest's vibrations, meV": [41, 55, 79], "relaxation volume, Å³": 5.4, "strain energy of the fixed cell, eV": 0.01, "atoms around the guest (x y z from it, Å)": "Ta -0.70 -1.65 -0.81; Ta 1.65 0.70 -0.81; Ta 0.44 -0.44 2.07; Ta -1.55 1.55 0.65; Ta -1.47 1.47 -2.06; Ta -2.25 -1.12 1.93; Ta 1.12 2.25 1.93; Ta 2.31 -2.31 0.61; Ta 0.43 -0.43 -3.40"}, "the highest saddle for travel along [0 0 1], in r²SCAN": {"on a hop in which": "the guest moves 2.0 Å", "form": "The guest lies 1.82 Å from the nearest site, which is one of Ta.", "guest's nearest atoms' distances, Å": {"Ta": [2.01, 2.04, 2.1, 2.27, 2.37]}, "guest's Bader charge, e": -0.21, "guest's Bader volume, Å³": 4.0, "quanta of the guest's vibrations across the path, meV": [53, 64], "relaxation volume, Å³": 5.5, "strain energy of the fixed cell, eV": 0.01, "atoms around the guest (x y z from it, Å)": "Ta -0.93 1.79 0.03; Ta -0.34 -1.40 -1.45; Ta 1.47 -0.36 1.45; Ta -1.48 -1.01 1.40; Ta 1.75 0.82 -1.37; Ta -0.84 1.62 -2.66; Ta -0.85 1.59 2.67; Ta 0.66 -2.96 1.34; Ta 2.32 -2.00 -1.32; Ta -3.04 -0.57 -1.31; Ta 2.08 2.40 1.32"}, "the highest saddle for travel in all three dimensions, in r²SCAN": {"on a hop in which": "the guest moves 1.56 Å", "form": "The guest lies 1.66 Å from the nearest site, which is one of Ta.", "guest's nearest atoms' distances, Å": {"Ta": [1.86, 1.93, 1.96]}, "guest's Bader charge, e": -0.21, "guest's Bader volume, Å³": 4.0, "quanta of the guest's vibrations across the path, meV": [81, 101], "relaxation volume, Å³": 6.6, "strain energy of the fixed cell, eV": 0.01, "atoms around the guest (x y z from it, Å)": "Ta 0.34 1.44 -1.11; Ta -0.42 -1.54 -1.09; Ta 0.00 0.21 1.95; Ta 2.63 -0.62 0.42; Ta -2.65 0.84 0.43; Ta 0.68 -2.46 1.72; Ta -1.98 -1.78 1.70; Ta 2.54 -0.62 -2.25; Ta 2.00 2.29 1.72"}, "path": {"about": "These hops can be repeated without end, with any steps between forms that differ by under 0.35 Å, which are taken to have no barrier and aren't listed. Energies here are r²SCAN's with the quicker settings, which can be 0.1 eV or more off, over form A, which is the lowest. A form with no energy wasn't fully relaxed in DFT, and its shape may be a learned potential's.", "forms": {"A": {"energy, eV": 0.0, "form": "The guest lies 1.79 Å from the nearest site, which is one of Ta.", "guest's nearest atoms' distances, Å": {"Ta": [1.97, 1.97, 2.16, 2.29]}}, "B": {"energy, eV": 0.01, "form": "The guest lies 1.83 Å from the nearest site, which is one of Ta.", "guest's nearest atoms' distances, Å": {"Ta": [1.99, 1.99, 2.26, 2.26]}}, "C": {"energy, eV": null, "form": "The guest lies 1.85 Å from the nearest site, which is one of Ta.", "guest's nearest atoms' distances, Å": {"Ta": [2.06, 2.07, 2.09, 2.14]}}, "D": {"energy, eV": null, "form": "The guest lies 1.78 Å from the nearest site, which is one of Ta.", "guest's nearest atoms' distances, Å": {"Ta": [1.94, 2.0, 2.12, 2.2]}}, "E": {"energy, eV": null, "form": "The guest lies 1.83 Å from the nearest site, which is one of Ta.", "guest's nearest atoms' distances, Å": {"Ta": [2.03, 2.03, 2.08, 2.15]}}, "F": {"energy, eV": null, "form": "The guest lies 1.75 Å from the nearest site, which is one of Ta.", "guest's nearest atoms' distances, Å": {"Ta": [1.92, 1.96, 2.08, 2.4]}}, "G": {"energy, eV": 0.25, "form": "The guest lies 1.81 Å from the nearest site, which is one of Ta.", "guest's nearest atoms' distances, Å": {"Ta": [1.95, 2.07, 2.1, 2.1]}}, "H": {"energy, eV": 0.24, "form": "The guest lies 1.88 Å from the nearest site, which is one of Ta.", "guest's nearest atoms' distances, Å": {"Ta": [2.06, 2.06, 2.06, 2.11]}}}, "hops": [{"from": "A", "to": "B", "top, eV": null, "note": "No saddle was shown to join these forms. The path is a learned potential's or a straight one, which DFT checked only by single points."}, {"from": "B", "to": "C", "in which": "the guest moves 1.28 Å", "top, eV": 0.28}, {"from": "C", "to": "D", "in which": "the guest moves 0.99 Å", "top, eV": 0.33}, {"from": "E", "to": "F", "in which": "the guest moves 1.01 Å", "top, eV": 0.44}, {"from": "F", "to": "G", "in which": "the guest moves 2.0 Å", "top, eV": 0.49}, {"from": "G", "to": "H", "in which": "the guest moves 1.04 Å", "top, eV": 0.29}, {"from": "H", "to": "G", "in which": "the guest moves 1.04 Å", "top, eV": 0.29}, {"from": "G", "to": "F", "in which": "the guest moves 2.0 Å", "top, eV": 0.49}, {"from": "F", "to": "E", "in which": "the guest moves 1.01 Å", "top, eV": 0.44}, {"from": "D", "to": "C", "in which": "the guest moves 0.99 Å", "top, eV": 0.33}, {"from": "C", "to": "B", "in which": "the guest moves 1.28 Å", "top, eV": 0.28}, {"from": "B", "to": "A", "top, eV": null, "note": "No saddle was shown to join these forms. The path is a learned potential's or a straight one, which DFT checked only by single points."}]}, "run_times": ["a perfect crystal, relaxed in r²SCAN in VASP, 3 runs (1 to 30 atoms): 60 to 4,807 s each on 32 vCPUs (AMD EPYC).", "a perfect crystal, relaxed in PBEsol in VASP, 2 runs (1 to 30 atoms): 65 to 2,966 s each on 32 vCPUs (AMD EPYC, Intel Xeon).", "a perfect crystal, relaxed in RPBE in VASP, 2 runs (1 to 30 atoms): 53 to 4,966 s each on 32 vCPUs (AMD EPYC, Intel Xeon).", "a perfect crystal, relaxed in r²SCAN+rVV10 in VASP, 2 runs (1 to 30 atoms): 73 to 3,848 s each on 32 vCPUs (AMD EPYC).", "a reference gas, relaxed in r²SCAN in VASP, with its vibrations (1 atoms): 48 s on 16 vCPUs (AMD EPYC).", "a reference gas, relaxed in PBEsol in VASP, with its vibrations (1 atoms): 33 s on 16 vCPUs (AMD EPYC).", "a reference gas, relaxed in RPBE in VASP, with its vibrations (1 atoms): 43 s on 16 vCPUs (AMD EPYC).", "a reference gas, relaxed in r²SCAN+rVV10 in VASP, with its vibrations (1 atoms): 65 s on 16 vCPUs (AMD EPYC).", "single points in r²SCAN and r²SCAN+rVV10 in VASP, with Bader charges by critic2, and r²SCAN's levels on the fine mesh, 10 runs (120 to 121 atoms): 5,426 to 15,331 s each on 32 vCPUs (AMD EPYC, Intel Xeon).", "a PBEsol single point in VASP, on the coarse mesh, 10 runs (120 to 121 atoms): 1,185 to 1,960 s each on 16 vCPUs (AMD EPYC, Intel Xeon).", "a RPBE single point in VASP, on the coarse mesh, 10 runs (120 to 121 atoms): 1,319 to 2,270 s each on 16 vCPUs (AMD EPYC, Intel Xeon).", "a search for forms and paths with the learned potential PET-MAD-S 1.6, which only proposes structures (121 atoms): 1,481 s on 8 vCPUs (AMD EPYC).", "a search for forms and paths with the learned potential PET-OMAD-S 1.0, which only proposes structures (121 atoms): 961 s on 8 vCPUs (AMD EPYC).", "the choice of the next runs, with any further paths from the learned potential PET-MAD-S 1.6, 9 runs: 3 to 67 s each on 4 vCPUs (AMD EPYC, Intel Xeon).", "a r²SCAN single point in VASP, to screen a proposed structure, 53 runs (121 atoms): 1,058 to 5,795 s each on 16 vCPUs (AMD EPYC, Intel Xeon).", "a r²SCAN relaxation in VASP, with the guest's force constants, 8 runs (121 atoms): 4,212 to 11,960 s each on 32 vCPUs (AMD EPYC, Intel Xeon).", "a r²SCAN search for a saddle in VASP, with the guest's force constants and a descent to its ends, 8 runs (121 atoms): 7,754 to 15,269 s each on 32 vCPUs (AMD EPYC, Intel Xeon).", "PBEsol single points in VASP, with and without spin, 2 runs (121 atoms): 3,692 to 3,998 s each on 16 vCPUs (AMD EPYC)."]}